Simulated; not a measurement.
{"material": "Fddd TiSi₂(001) on P4/nmm LaOF(101)", "family": "metals on semiconductors and insulators", "design": {"substrate": "LaOF", "film": "TiSi2", "fit": 1}, "method": "One abrupt interface between two stoichiometric slabs in vacuum, at 0 K, with the film strained to the substrate. Indices are on the axes of each space group's standard setting. Each crystal was relaxed beforehand in r²SCAN+rVV10 in VASP. The learned potential PET-MAD ranked its faces and endings, and with D3 chose the arrangement, and but for magnetic metals and some other magnets set the film's thinning and inner displacements and each slab's far face, which DFT holds as they are. r²SCAN+rVV10 in our DFT code (PAW, 480 eV, dipole correction) relaxed up to 6 Å on each side of the interface, and the same atoms of each slab alone, for up to three pairs of endings. The values are those of the pair with the highest work of separation less the cost of its two cuts, which is the potential's less what the bare slabs gain in DFT. Band edges are those of the unstrained bulk crystals in HSE06, plus any spin–orbit shift from r²SCAN in VASP, lined up by the atoms' potentials in each slab's middle, and followed to the interface along any field there.", "check_against_measurements": {"summary": "The barriers were compared with published measurements on 249 pairs, whatever face was measured and with a pair's two barriers related by its measured gap, and were 0.45 eV off for electrons and 0.53 for holes (root mean square), with the largest misses on wide gaps. Their differences between two substrates under one metal beat predicting none, though for electrons only narrowly without the gaps of over 5 eV, but those between two metals on one substrate didn't: they were 0.44 eV off against 0.38, though 70% of those measured at 0.2 eV or more had the right sign. The works were compared with those of 62 pairs, mostly from liquid drops on ceramics or glass and then raised by 28% (the median by which the solid metals' calculated surface energies exceed their liquids' measured surface tensions), and were 0.76 J/m² too high on average, most of all on nitrides, SiC and diamond, and their differences were worse than predicting none (1.04 against 0.54 J/m²). The dipole is unchecked. Where two metals' barriers were calculated to differ by 0.65 eV or more, the measured difference was typically a third of that, so a ranking of metals is the calculation's, and may not hold in real contacts. The 25 electron barriers that were calculated at 0.6 eV or less, with 1.5 eV or more for holes, were 0.5 eV too low on average. About a fifth of the library was added after this comparison: most of its magnets, ordered alloys and semimetals, every crystal of over 24 atoms, and those with Pr, Nd or a noble gas. Eleven electron barriers with those metals, seven of them Cr's, were then 0.77 eV off, or 0.43 without Cr on BN, which was 2.2 eV too low. Three more were stopped unfinished.", "properties": {"electron barrier": {"bar": "missed, with an error in a change of substrate of 0.63 eV, against a bar of 0.40 and 1.31 for predicting no change", "least_change_taken_as_resolved": "0.65 eV"}, "hole barrier": {"bar": "missed, with an error in a change of substrate of 0.80 eV, against a bar of 0.40 and 1.71 for predicting no change", "least_change_taken_as_resolved": "0.8 eV"}}, "failed": {"a barrier's change between two metals on one substrate": "an error of 0.44 eV, against a bar of 0.40 and 0.38 for predicting no change", "work of separation": "an error in a change of 1.04 J/m², against a bar of 0.45 and 0.54 for predicting no change"}}, "known_limit": "Against measurements of liquid metals on crystals with a gap, this method's works of separation did worse than predicting no change. They are those of ideal, clean faces, and can be many times the measured ones, above all on diamond, SiC and nitrides.", "warnings": ["Nothing tests how far the two crystals would react in time, or whether this interface could be grown. Other faces, endings or oxygen contents can give very different values."], "caution": "Some of these results are doubtful; see the notes after them.", "substrate": {"formula": "LaOF", "space_group": "P4/nmm", "lattice_lengths_A": [4.059, 4.059, 5.797], "face": "(101)", "cells_in_the_ending": 1, "outer_planes_before_relaxing": "OF, La₂ at 0.8 Å, OF at 1.7 Å", "on_the_relaxed_bare_face": "each element's outermost atom lies at a depth of 0.0 Å for O, 0.0 Å for F and 0.7 Å for La", "hse06_gap_eV": 6.39, "r2scan_rvv10_gap_without_spin_orbit_coupling_eV": 5.02, "spin_orbit_coupling_included": true, "bare_ionisation_energy_eV": 6.68, "bare_electron_affinity_eV": 0.29}, "film": {"formula": "TiSi2", "space_group": "Fddd", "lattice_lengths_A": [4.777, 8.226, 8.508], "face": "(001)", "cells_in_the_ending": 1, "outer_planes_before_relaxing": "TiSi₂, TiSi₂ at 2.1 Å", "on_the_relaxed_bare_face": "each element's outermost atom lies at a depth of 0.0 Å for Si and 0.0 Å for Ti", "note": "The lattice lengths are the unstrained crystal's, and the bare levels the strained film's.", "bare_work_function_eV": 3.83}, "fit": "3 cells of TiSi₂(001) on 2 of LaOF(101), with [010] along [010], in 57.4 Å² and 126 atoms; the film is strained by −1.2% and −1.3% in the plane and +0.9% along its normal", "values": {"electron_barrier_eV": 2.76, "hole_barrier_eV": 3.63, "work_of_separation_J_per_m2": 1.27, "shortest_distance_across_A": 1.91, "interface_dipole_eV": 0.78}, "standard_errors": {}, "definitions": {"electron_barrier_eV": "The substrate's conduction edge less the Fermi level.", "hole_barrier_eV": "The Fermi level less the substrate's valence edge.", "work_of_separation_J_per_m2": "The energy to part the interface into two relaxed slabs, with the film still strained.", "shortest_distance_across_A": "The shortest distance between an atom of the substrate and one of the film.", "interface_dipole_eV": "How far joining raises the film's levels against the substrate's, from where a common vacuum level puts them."}, "search": ["the learned potential PET-MAD, with D3's dispersion, relaxed 32 placings, and has a work of separation of 1.42 J/m² for this one", "LaOF ends, before relaxing and in one cell of its face, in OF, La₂ at 0.8 Å, OF at 1.7 Å", "TiSi₂ ends, before relaxing and in one cell of its face, in TiSi₂, TiSi₂ at 2.1 Å"], "other_endings": [], "bonding": "shortest distance across 1.91 Å (Ti–O, the film's atom first); contacts within 1.17 times their covalent radii and 0.7 Å of both atoms' shortest: Ti–O 3.5 per nm² at 1.91–1.95 Å, Ti–F 1.7 per nm² at 2.05 Å, Si–La 10.4 per nm² at 3.08–3.72 Å", "structure": {"cell_A": [[-8.117, 0.0, 0.0], [-4.059, -7.077, 0.0], [0.0, 0.0, 44.8]], "symbols": "O F La La O F O F La La O F O F La La O F O F La La O F O F La La O F O F La La O F O F La La O F O F La La O F O F La La O F O F La La O F O F La La O F O F La La O F Ti Si Si Ti Si Si Ti Si Si Ti Si Si Ti Si Si Ti Si Si Ti Si Si Ti Si Si Ti Si Si Ti Si Si Ti Si Si Ti Si Si Ti Si Si Ti Si Si Ti Si Si Ti Si Si Ti Si Si Ti Si Si", "substrate_atoms": 72, "positions_from_the_learned_potential_A": [[-6.09, -5.75, 6.81], [-8.11, -2.17, 6.83], [-8.11, -6.72, 7.49], [-6.09, -3.56, 7.7], [-8.12, -4.58, 8.45], [-6.09, -1.02, 8.48], [-6.09, -3.41, 10.07], [-8.11, -6.93, 10.06], [-8.12, -4.42, 10.81], [-6.09, -1.22, 11.02], [-8.12, -2.23, 11.75], [-6.09, -5.77, 11.75], [-6.09, -1.07, 13.41], [-8.12, -4.61, 13.41], [-8.12, -2.1, 14.13], [-6.09, -5.96, 14.36], [-8.12, -6.98, 15.08], [-6.09, -3.44, 15.08], [-6.09, -5.82, 16.74], [-8.12, -2.28, 16.74], [-8.12, -6.85, 17.46], [-6.09, -3.63, 17.68], [-8.12, -4.66, 18.4], [-6.09, -1.12, 18.4], [-6.09, -3.49, 20.06], [-8.12, -7.03, 20.06], [-8.09, -4.53, 20.77], [-6.09, -1.3, 21.02], [-8.15, -2.26, 21.72], [-6.15, -5.94, 21.43], [-6.12, -1.16, 23.51], [-7.18, -4.38, 23.31], [-8.22, -2.35, 24.03], [-5.99, -6.04, 24.55], [-8.24, -6.37, 25.2], [-4.38, -4.09, 25.24], [-10.15, -5.75, 6.81], [-4.05, -2.17, 6.83], [-4.06, -6.72, 7.49], [-10.15, -3.56, 7.7], [-4.06, -4.58, 8.45], [-2.03, -1.02, 8.48], [-2.03, -3.41, 10.07], [-4.06, -6.93, 10.06], [-4.06, -4.42, 10.81], [-2.03, -1.22, 11.02], [-4.06, -2.23, 11.75], [-10.15, -5.77, 11.75], [-2.03, -1.07, 13.41], [-4.06, -4.61, 13.41], [-4.06, -2.1, 14.13], [-10.15, -5.96, 14.36], [-4.06, -6.98, 15.08], [-2.03, -3.44, 15.08], [-10.15, -5.82, 16.74], [-4.06, -2.28, 16.74], [-4.06, -6.85, 17.46], [-10.15, -3.63, 17.68], [-4.06, -4.66, 18.4], [-2.03, -1.12, 18.4], [-2.03, -3.49, 20.06], [-4.06, -7.03, 20.06], [-4.06, -4.54, 20.77], [-2.05, -1.28, 20.98], [-4.09, -2.33, 21.84], [-9.95, -5.91, 21.85], [-2.06, -0.98, 23.45], [-4.18, -5.53, 23.06], [-4.03, -1.97, 24.14], [-10.41, -6.08, 24.43], [-8.13, -0.42, 25.36], [-10.2, -3.74, 23.76], [-2.19, -2.41, 37.99], [-4.95, -7.06, 37.94], [-3.5, -0.12, 37.93], [-8.28, -1.23, 35.84], [-5.54, -5.93, 35.83], [-2.9, -1.24, 35.83], [-2.19, -0.05, 33.7], [-4.94, -0.04, 33.7], [-7.56, -0.06, 33.7], [-4.21, -1.23, 31.58], [-1.47, -1.23, 31.6], [-6.98, -5.97, 31.59], [-2.18, -2.41, 29.5], [-0.84, -0.07, 29.49], [-3.5, -0.06, 29.41], [-8.28, -6.03, 27.12], [-5.65, -5.96, 27.55], [-2.86, -1.34, 27.32], [-6.25, -4.77, 37.99], [-4.95, -2.34, 37.94], [-7.55, -2.47, 37.93], [-4.22, -3.59, 35.84], [-5.54, -1.21, 35.83], [-6.96, -3.6, 35.83], [-6.25, -2.41, 33.7], [-8.99, -2.4, 33.7], [-3.5, -2.42, 33.7], [-8.28, -3.59, 31.56], [-5.53, -3.59, 31.61], [-6.97, -1.23, 31.59], [-6.3, -4.73, 29.52], [-4.93, -2.44, 29.47], [-7.57, -2.38, 29.41], [-8.24, -1.04, 27.16], [-5.49, -1.37, 27.38], [-7.0, -3.56, 27.3], [-6.25, -0.05, 37.99], [-9.01, -4.7, 37.94], [-3.5, -4.83, 37.93], [-8.28, -5.95, 35.84], [-9.6, -3.57, 35.83], [-11.02, -5.96, 35.83], [-10.31, -4.77, 33.7], [-4.94, -4.76, 33.7], [-7.56, -4.78, 33.7], [-4.22, -5.95, 31.6], [-9.59, -5.94, 31.57], [-2.9, -3.58, 31.61], [-6.23, -0.07, 29.47], [-9.01, -4.77, 29.39], [-3.56, -4.71, 29.53], [-4.26, -3.67, 27.28], [-9.58, -3.49, 27.26], [-10.9, -5.75, 27.54]], "relaxed_positions_A": [[-6.09, -5.75, 6.81], [-8.11, -2.17, 6.83], [-8.11, -6.72, 7.49], [-6.09, -3.56, 7.7], [-8.12, -4.58, 8.45], [-6.09, -1.02, 8.48], [-6.09, -3.41, 10.07], [-8.11, -6.93, 10.06], [-8.12, -4.42, 10.81], [-6.09, -1.22, 11.02], [-8.12, -2.23, 11.75], [-6.09, -5.77, 11.75], [-6.09, -1.07, 13.41], [-8.12, -4.61, 13.41], [-8.12, -2.1, 14.13], [-6.09, -5.96, 14.36], [-8.12, -6.98, 15.08], [-6.09, -3.44, 15.08], [-6.09, -5.82, 16.74], [-8.12, -2.28, 16.74], [-8.12, -6.85, 17.46], [-6.09, -3.63, 17.68], [-8.12, -4.66, 18.4], [-6.09, -1.12, 18.4], [-6.09, -3.49, 20.06], [-8.12, -7.03, 20.06], [-8.1, -4.53, 20.79], [-6.09, -1.3, 21.03], [-8.15, -2.26, 21.72], [-6.15, -5.94, 21.41], [-6.11, -1.17, 23.51], [-7.23, -4.41, 23.29], [-8.23, -2.34, 24.04], [-5.99, -6.03, 24.55], [-8.23, -6.43, 25.21], [-4.29, -4.13, 25.28], [-10.15, -5.75, 6.81], [-4.05, -2.17, 6.83], [-4.06, -6.72, 7.49], [-10.15, -3.56, 7.7], [-4.06, -4.58, 8.45], [-2.03, -1.02, 8.48], [-2.03, -3.41, 10.07], [-4.06, -6.93, 10.06], [-4.06, -4.42, 10.81], [-2.03, -1.22, 11.02], [-4.06, -2.23, 11.75], [-10.15, -5.77, 11.75], [-2.03, -1.07, 13.41], [-4.06, -4.61, 13.41], [-4.06, -2.1, 14.13], [-10.15, -5.96, 14.36], [-4.06, -6.98, 15.08], [-2.03, -3.44, 15.08], [-10.15, -5.82, 16.74], [-4.06, -2.28, 16.74], [-4.06, -6.85, 17.46], [-10.15, -3.63, 17.68], [-4.06, -4.66, 18.4], [-2.03, -1.12, 18.4], [-2.03, -3.49, 20.06], [-4.06, -7.03, 20.06], [-4.07, -4.54, 20.78], [-2.05, -1.28, 20.99], [-4.09, -2.33, 21.83], [-9.96, -5.93, 21.83], [-2.08, -0.98, 23.44], [-4.19, -5.5, 23.05], [-4.01, -1.99, 24.14], [-10.4, -6.09, 24.41], [-8.16, -0.39, 25.34], [-10.18, -3.77, 23.67], [-2.18, -2.4, 38.1], [-4.93, -7.05, 38.04], [-3.48, -0.11, 38.04], [-8.26, -1.22, 35.94], [-5.53, -5.93, 35.93], [-2.88, -1.23, 35.94], [-2.17, -0.05, 33.81], [-4.92, -0.04, 33.81], [-7.54, -0.05, 33.81], [-4.2, -1.23, 31.66], [-1.47, -1.22, 31.69], [-6.95, -5.96, 31.69], [-2.15, -2.41, 29.56], [-0.84, -0.05, 29.55], [-3.48, -0.08, 29.46], [-8.25, -6.09, 27.13], [-5.62, -5.92, 27.6], [-2.82, -1.34, 27.36], [-6.23, -4.76, 38.1], [-4.93, -2.33, 38.04], [-7.54, -2.47, 38.04], [-4.21, -3.58, 35.94], [-5.53, -1.21, 35.93], [-6.94, -3.59, 35.94], [-6.23, -2.4, 33.81], [-8.98, -2.4, 33.81], [-3.48, -2.41, 33.81], [-8.26, -3.58, 31.64], [-5.53, -3.58, 31.71], [-6.94, -1.23, 31.69], [-6.28, -4.73, 29.6], [-4.91, -2.43, 29.52], [-7.54, -2.38, 29.43], [-8.23, -0.95, 27.17], [-5.54, -1.36, 27.42], [-6.95, -3.68, 27.27], [-6.23, -0.04, 38.1], [-8.99, -4.69, 38.04], [-3.48, -4.83, 38.04], [-8.26, -5.94, 35.94], [-9.59, -3.57, 35.93], [-11.0, -5.95, 35.94], [-10.29, -4.76, 33.81], [-4.92, -4.76, 33.81], [-7.54, -4.77, 33.81], [-4.2, -5.94, 31.69], [-9.58, -5.93, 31.67], [-2.87, -3.58, 31.7], [-6.21, -0.07, 29.58], [-8.98, -4.76, 29.42], [-3.52, -4.72, 29.58], [-4.2, -3.68, 27.28], [-9.57, -3.42, 27.26], [-10.86, -5.8, 27.59]], "largest_force_eV_per_A": 0.05}, "notes_on_the_results": {"warnings": ["The joined cell has rearranged, moving an atom of F in LaOF by 1.9 Å, and another search could end elsewhere."]}, "run_times": ["structure search with the learned potential PET-MAD and D3 (126 atoms): 281 s on 16 vCPUs (AMD EPYC).", "r²SCAN+rVV10 potentials and edges of a bulk crystal in our DFT code (6 atoms): 4 s on 16 vCPUs (AMD EPYC).", "HSE06 band edges of a bulk crystal in our DFT code (6 atoms): 8 s on 16 vCPUs (AMD EPYC).", "r²SCAN+rVV10 relaxation of a slab in our DFT code, 3 runs (54 to 126 atoms): 34 to 399 s each on 16 vCPUs (AMD EPYC, Intel Xeon).", "r²SCAN+rVV10 single point of a slab in our DFT code, 3 runs (54 to 126 atoms): 60 to 389 s each on 16 vCPUs (AMD EPYC, Intel Xeon)."]}